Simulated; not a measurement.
{"series": "Single impacts of Ar on Si(111), with one CH₃ on each top Si atom, along the normal, aimed at point 1 of an evenly scattered sequence", "what_changes": "the impact's energy", "about": "These values are gathered from the members' own records, and the series may have further members that aren't given here. A pair of members is compared in the methods that have both. The methods disagree on it if two put it in opposite orders, each by more than any stated margin, and it's otherwise too close to tell if one is within that margin. Signs are counted likewise. A percentage is null where the mean size is within the margin. Agreement between methods doesn't show that they're right.", "quantities": [{"quantity": "the share of its energy that the projectile takes away, in %", "methods_and_checks": ["Each value is from one trajectory of a neutral atom into a slab at rest, by Born–Oppenheimer dynamics in VASP in the functional that is named. It hasn't been checked against measurements. The periodic cells are small, which can change what leaves and the damage. Such cells were tested against much larger ones with Ar, on a learned potential. Where either cell lost an atom off its top, both lost as many in about 70%. The counts of broken bonds differed by 28% of their mean. Bonds are judged by distance."], "members": [{"member": "25 eV", "note": "In r²SCAN: The Ar is still trapped at the end, and once relaxed lies 1.5 Å beneath the host's top, 2.53 Å from the nearest Si. Nothing leaves within 441 fs. Once relaxed, atoms of the slab that have moved by over 1 Å: 18 H (the deepest began 2.3 Å above the host's top), of which 17 took a like atom's place (17 with no change of bonds, as when a group turns). The furthest move is 2.13 Å. Bonds between its remaining atoms that are broken: none. New ones: none. Its own record lists a doubt.", "r²SCAN": 0.0}, {"member": "50 eV", "note": "In r²SCAN: The Ar hasn't left by the end, when it's 3.8 Å beneath the host's top, with 0.3 eV of kinetic energy. Knocked out through the back: Si. The impact reaches the slab's back, so the slab wasn't relaxed. Its own record lists a doubt.", "r²SCAN": 0.0}]}, {"quantity": "the projectile's greatest depth beneath the host's highest atom, in Å", "methods_and_checks": ["Each value is from one trajectory of a neutral atom into a slab at rest, by Born–Oppenheimer dynamics in VASP in the functional that is named. It hasn't been checked against measurements."], "members": [{"member": "25 eV", "note": "Its own record lists a doubt.", "r²SCAN": 2.28}, {"member": "50 eV", "note": "Its own record lists a doubt.", "r²SCAN": 4.8}]}, {"quantity": "the greatest kinetic energy of any of the slab's atoms, in eV", "methods_and_checks": ["Each value is from one trajectory of a neutral atom into a slab at rest, by Born–Oppenheimer dynamics in VASP in the functional that is named. It hasn't been checked against measurements."], "members": [{"member": "25 eV", "note": "Its own record lists a doubt.", "r²SCAN": 2.39}, {"member": "50 eV", "note": "Its own record lists a doubt.", "r²SCAN": 11.96}]}, {"quantity": "the potential energy at the step with the greatest force on the projectile, in eV", "methods_and_checks": ["Single points in VASP on structures from one r²SCAN trajectory for each member, counted from the slab at rest and the projectile far away. All the methods share those structures, and what an impact leaves is partly chance, so their agreement doesn't make a jump between members a trend. No such energy has been checked against a measurement."], "members": [{"member": "25 eV", "note": "Its own record lists a doubt.", "r²SCAN": 16.61, "r²SCAN+rVV10": 16.32, "PBEsol": 14.76, "RPBE": 16.63}, {"member": "50 eV", "note": "Its own record lists a doubt.", "r²SCAN": 28.33, "r²SCAN+rVV10": 28.05, "PBEsol": 26.28, "RPBE": 28.88}], "agreement": {"margin": 0.2, "all methods": {"on_each_member's_sign": {"agree": 2, "disagree": 0}, "on_each_pair's_order": {"agree": 1, "disagree": 0}}, "r²SCAN+rVV10 against r²SCAN": {"on_each_member's_sign": {"agree": 2, "disagree": 0}, "on_each_pair's_order": {"agree": 1, "disagree": 0}, "mean_difference": -0.285, "mean_absolute_difference_as_percent_of_the_mean_size": 1.3, "mean_absolute_difference_in_changes_between_members_as_percent_of_their_mean_size": 0.1}, "PBEsol against r²SCAN": {"on_each_member's_sign": {"agree": 2, "disagree": 0}, "on_each_pair's_order": {"agree": 1, "disagree": 0}, "mean_difference": -1.95, "mean_absolute_difference_as_percent_of_the_mean_size": 8.7, "mean_absolute_difference_in_changes_between_members_as_percent_of_their_mean_size": 1.7}, "RPBE against r²SCAN": {"on_each_member's_sign": {"agree": 2, "disagree": 0}, "on_each_pair's_order": {"agree": 1, "disagree": 0}, "mean_difference": 0.285, "mean_absolute_difference_as_percent_of_the_mean_size": 1.3, "mean_absolute_difference_in_changes_between_members_as_percent_of_their_mean_size": 4.5}}}]}